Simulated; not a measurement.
{"formula": "YMn6Si6", "space_group": "P6/mmm", "property": "Bader charges", "method": {"name": "r²SCAN, with Bader's analysis of the density", "program": "our DFT code", "known_error": "In our tests on over 100 crystals, our DFT code's and VASP's mean charges of an element differed by 0.01 e in the median, and by about 0.3 e at most, in perchlorates, where our DFT code's match a calculation with all the electrons."}, "notes": ["Sites are numbered by element in the order of the structure's list, and are given only where an element's atoms differ by 0.05 e or more.", "A Bader charge is not an oxidation state: in a salt it's usually smaller, and in an alloy it also counts how the atoms share the space.", "Our own script averages the atoms' charges, and gives any maximum of the density on a bond between two like atoms of a non-metal or metalloid to those atoms.", "Electrons between the atoms, as in an electride, count as an atom's unless the density has a maximum there.", "The remaining notes are on the crystal's structure and ground state.", "r²SCAN can give a metal moments that are too large, or that the real one lacks, and can choose the wrong order."], "structure": {"cell": {"a": 5.053, "c": 7.89}, "sites": [["Y", "1a", 0, 0, 0], ["Mn", "6i", 0.5, 0, 0.2521], ["Si", "2c", "1/3", "2/3", 0], ["Si", "2d", "1/3", "2/3", 0.5], ["Si", "2e", 0, 0, 0.3497]], "relaxed_in": "r²SCAN", "starting_structure": "a guess, made by putting other elements into another crystal's structure, and relaxing or resizing it with learned potentials"}, "values": {"mean_charges_e": {"Y": 1.61, "Mn": 0.16, "Si": -0.43}, "charges_of_unlike_sites_e": {"Si1": -0.73, "Si2": -0.18, "Si3": -0.37}, "mean_basin_volumes_Å3": {"Y": 13.2, "Mn": 11.4, "Si": 15.5}}, "ground_state": {"method": "r²SCAN", "program": "our DFT code", "energy_above_hull_meV_per_atom": 45, "magnetic_order": "antiferromagnetic"}, "run_times": {"this_property": ["Our DFT code, r²SCAN single point with Bader charges (26 atoms, 400 k-points, spin-polarised): 36 s on 16 vCPUs (AMD EPYC)."]}}